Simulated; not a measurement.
{"material": "P6/mmm YSi₂(10-11) on C2/c Ta₂O₅(100)", "family": "metals on semiconductors and insulators", "design": {"substrate": "Ta2O5", "film": "YSi2 P6/mmm", "fit": 1}, "method": "One abrupt interface between two stoichiometric slabs in vacuum, at 0 K, with the film strained to the substrate. Indices are on the axes of each space group's standard setting. Each crystal was relaxed beforehand in r²SCAN+rVV10 in VASP. The learned potential PET-MAD ranked its faces and endings, and with D3 chose the arrangement, and but for magnetic metals and some other magnets set the film's thinning and inner displacements and each slab's far face, which DFT holds as they are. r²SCAN+rVV10 in our DFT code (PAW, 480 eV, dipole correction) relaxed up to 6 Å on each side of the interface, and the same atoms of each slab alone, for up to three pairs of endings. The values are those of the pair with the highest work of separation less the cost of its two cuts, which is the potential's less what the bare slabs gain in DFT. Band edges are those of the unstrained bulk crystals in HSE06, plus any spin–orbit shift from r²SCAN in VASP, lined up by the atoms' potentials in each slab's middle, and followed to the interface along any field there.", "check_against_measurements": {"summary": "The barriers were compared with published measurements on 249 pairs, whatever face was measured and with a pair's two barriers related by its measured gap, and were 0.45 eV off for electrons and 0.53 for holes (root mean square), with the largest misses on wide gaps. Their differences between two substrates under one metal beat predicting none, though for electrons only narrowly without the gaps of over 5 eV, but those between two metals on one substrate didn't: they were 0.44 eV off against 0.38, though 70% of those measured at 0.2 eV or more had the right sign. The works were compared with those of 62 pairs, mostly from liquid drops on ceramics or glass and then raised by 28% (the median by which the solid metals' calculated surface energies exceed their liquids' measured surface tensions), and were 0.76 J/m² too high on average, most of all on nitrides, SiC and diamond, and their differences were worse than predicting none (1.04 against 0.54 J/m²). The dipole is unchecked. Where two metals' barriers were calculated to differ by 0.65 eV or more, the measured difference was typically a third of that, so a ranking of metals is the calculation's, and may not hold in real contacts. The 25 electron barriers that were calculated at 0.6 eV or less, with 1.5 eV or more for holes, were 0.5 eV too low on average. About a fifth of the library was added after this comparison: most of its magnets, ordered alloys and semimetals, every crystal of over 24 atoms, and those with Pr, Nd or a noble gas. Eleven electron barriers with those metals, seven of them Cr's, were then 0.77 eV off, or 0.43 without Cr on BN, which was 2.2 eV too low. Three more were stopped unfinished.", "properties": {"electron barrier": {"bar": "missed, with an error in a change of substrate of 0.63 eV, against a bar of 0.40 and 1.31 for predicting no change", "least_change_taken_as_resolved": "0.65 eV"}, "hole barrier": {"bar": "missed, with an error in a change of substrate of 0.80 eV, against a bar of 0.40 and 1.71 for predicting no change", "least_change_taken_as_resolved": "0.8 eV"}}, "failed": {"a barrier's change between two metals on one substrate": "an error of 0.44 eV, against a bar of 0.40 and 0.38 for predicting no change", "work of separation": "an error in a change of 1.04 J/m², against a bar of 0.45 and 0.54 for predicting no change"}}, "known_limit": "Against measurements of liquid metals on crystals with a gap, this method's works of separation did worse than predicting no change. They are those of ideal, clean faces, and can be many times the measured ones, above all on diamond, SiC and nitrides. Our DFT code often warns that a k-mesh, which is shifted off Γ, lacks the crystal's symmetry. For 107 bulk crystals with that warning, the HSE06 gaps were within 0.1 eV of VASP's. Its effect on the slabs is untested.", "warnings": ["This is the B form of Ta₂O₅, which is made under pressure, and not the form of usual films.", "Nothing tests how far the two crystals would react in time, or whether this interface could be grown. Other faces, endings or oxygen contents can give very different values."], "caution": "Some of these results are doubtful; see the notes after them.", "substrate": {"formula": "Ta2O5", "space_group": "C2/c", "lattice_lengths_A": [12.798, 4.838, 5.511], "face": "(100)", "cells_in_the_ending": 1, "outer_planes_before_relaxing": "O₂, Ta₂ at 0.8 Å, O₂ at 1.2 Å, O₂ at 2.5 Å", "on_the_relaxed_bare_face": "each element's outermost atom lies at a depth of 0.0 Å for O and 0.9 Å for Ta", "hse06_gap_eV": 4.69, "r2scan_rvv10_gap_without_spin_orbit_coupling_eV": 3.68, "spin_orbit_coupling_included": true, "bare_ionisation_energy_eV": 8.86, "bare_electron_affinity_eV": 4.17}, "film": {"formula": "YSi2", "space_group": "P6/mmm", "lattice_lengths_A": [4.067, 4.067, 3.975], "face": "(10-11)", "cells_in_the_ending": 1, "outer_planes_before_relaxing": "Si, Y at 0.4 Å, Si at 0.9 Å, Si at 2.6 Å", "on_the_relaxed_bare_face": "each element's outermost atom lies at a depth of 0.0 Å for Si and 0.8 Å for Y", "note": "The lattice lengths are the unstrained crystal's, and the bare levels the strained film's.", "bare_work_function_eV": 4.12}, "fit": "4 cells of YSi₂(10-11) on 3 of Ta₂O₅(100), with [11-2-3] along [001], in 80.0 Å² and 186 atoms; the film is strained by −3.0% and −4.6% in the plane and +5.4% along its normal", "values": {"electron_barrier_eV": 0.31, "hole_barrier_eV": 4.37, "work_of_separation_J_per_m2": 0.87, "shortest_distance_across_A": 2.3, "interface_dipole_eV": -0.37}, "standard_errors": {"electron_barrier_eV": 0.2, "hole_barrier_eV": 0.2, "interface_dipole_eV": 0.2}, "definitions": {"electron_barrier_eV": "The substrate's conduction edge less the Fermi level.", "hole_barrier_eV": "The Fermi level less the substrate's valence edge.", "work_of_separation_J_per_m2": "The energy to part the interface into two relaxed slabs, with the film still strained.", "shortest_distance_across_A": "The shortest distance between an atom of the substrate and one of the film.", "interface_dipole_eV": "How far joining raises the film's levels against the substrate's, from where a common vacuum level puts them.", "standard_errors": "Rough allowances for tied endings, a field in a slab, charge in r²SCAN's bands or a semimetal's gap on the k-mesh. They aren't statistical, and leave out the method's own error."}, "search": ["the learned potential PET-MAD, with D3's dispersion, relaxed 32 placings, and has a work of separation of 1.10 J/m² for this one", "Ta₂O₅ ends, before relaxing and in one cell of its face, in O₂, Ta₂ at 0.8 Å, O₂ at 1.2 Å, O₂ at 2.5 Å", "YSi₂ ends, before relaxing and in one cell of its face, in Si, Y at 0.4 Å, Si at 0.9 Å, Si at 2.6 Å"], "other_endings": [], "bonding": "shortest distance across 2.30 Å (Y–O, the film's atom first); contacts within 1.17 times their covalent radii and 0.7 Å of both atoms' shortest: Y–O 10.0 per nm² at 2.30–2.62 Å, Si–Ta 5.0 per nm² at 2.83–3.27 Å", "structure": {"cell_A": [[0.0, 5.511, 0.0], [-14.513, 0.0, 0.0], [0.0, 0.0, 44.8]], "symbols": "O O Ta Ta O O O O O O Ta Ta O O O O Ta Ta O O O O O O Ta Ta O O O O Ta Ta O O O O O O Ta Ta O O O O Ta Ta O O O O O O Ta Ta O O O O Ta Ta O O O O O O Ta Ta O O O O Ta Ta O O O O O O Ta Ta O O O O Ta Ta O O O O O O Ta Ta O O O O Ta Ta O O O O O O Ta Ta O O O O Ta Ta O O O O O O Ta Ta O O Si Y Si Si Y Si Si Y Si Si Y Si Si Y Si Si Y Si Si Y Si Si Y Si Si Y Si Si Y Si Si Y Si Si Y Si Si Y Si Si Y Si Si Y Si Si Y Si Si Y Si Si Y Si Si Y Si Si Y Si", "substrate_atoms": 126, "positions_from_the_learned_potential_A": [[-9.54, 5.14, 6.51], [-4.99, 2.39, 6.51], [-8.6, 3.65, 7.32], [-5.92, 0.89, 7.32], [-7.41, 2.12, 7.32], [-7.12, 4.88, 7.32], [-5.33, 0.99, 9.11], [-9.18, 3.74, 9.11], [-6.98, 2.86, 10.45], [-7.54, 0.11, 10.45], [-6.03, 1.34, 10.85], [-8.48, 4.09, 10.85], [-5.19, 5.05, 11.66], [-9.33, 2.29, 11.66], [-6.91, 1.22, 12.76], [-7.6, 3.98, 12.76], [-6.07, 4.94, 13.58], [-8.44, 2.19, 13.58], [-5.11, 3.41, 13.97], [-9.4, 0.66, 13.97], [-7.72, 2.55, 15.31], [-6.8, 5.3, 15.31], [-9.4, 4.44, 16.66], [-5.11, 1.68, 16.66], [-8.44, 2.91, 17.04], [-6.07, 0.15, 17.04], [-7.6, 1.12, 17.86], [-6.91, 3.88, 17.86], [-9.31, 2.81, 18.99], [-5.2, 0.06, 18.99], [-8.46, 0.96, 19.69], [-6.06, 3.71, 19.67], [-7.55, 4.96, 20.2], [-6.97, 2.2, 20.21], [-5.22, 4.16, 21.38], [-9.35, 1.38, 21.4], [-7.07, 0.47, 22.83], [-7.65, 3.22, 22.84], [-6.13, 4.3, 22.97], [-8.58, 1.56, 23.06], [-5.1, 2.87, 23.86], [-9.37, 0.07, 24.1], [-4.7, 5.14, 6.51], [-0.15, 2.39, 6.51], [-3.76, 3.65, 7.32], [-1.08, 0.89, 7.32], [-2.57, 2.12, 7.32], [-2.28, 4.88, 7.32], [-0.5, 0.99, 9.11], [-4.35, 3.74, 9.11], [-2.14, 2.86, 10.45], [-2.7, 0.11, 10.45], [-1.19, 1.34, 10.85], [-3.64, 4.09, 10.85], [-0.35, 5.05, 11.66], [-4.49, 2.29, 11.66], [-2.07, 1.22, 12.76], [-2.77, 3.98, 12.76], [-1.23, 4.94, 13.58], [-3.61, 2.19, 13.58], [-0.27, 3.41, 13.97], [-4.56, 0.66, 13.97], [-2.88, 2.55, 15.31], [-1.96, 5.3, 15.31], [-4.56, 4.44, 16.66], [-0.27, 1.68, 16.66], [-3.61, 2.91, 17.04], [-1.23, 0.15, 17.04], [-2.77, 1.12, 17.86], [-2.07, 3.88, 17.86], [-4.5, 2.78, 18.99], [-0.35, 0.03, 19.02], [-3.64, 0.99, 19.8], [-1.21, 3.74, 19.76], [-2.7, 4.98, 20.17], [-2.15, 2.22, 20.15], [-0.73, 3.99, 21.69], [-4.15, 1.31, 21.69], [-2.53, 5.4, 23.69], [-2.49, 2.77, 23.82], [-1.0, 4.18, 23.51], [-3.8, 1.39, 23.54], [-14.44, 2.71, 24.38], [-5.07, 5.42, 24.19], [-14.38, 5.14, 6.51], [-9.82, 2.39, 6.51], [-13.44, 3.65, 7.32], [-10.76, 0.89, 7.32], [-12.24, 2.12, 7.32], [-11.96, 4.88, 7.32], [-10.17, 0.99, 9.11], [-14.02, 3.74, 9.11], [-11.81, 2.86, 10.45], [-12.37, 0.11, 10.45], [-10.87, 1.34, 10.85], [-13.32, 4.09, 10.85], [-10.02, 5.05, 11.66], [-14.17, 2.29, 11.66], [-11.75, 1.22, 12.76], [-12.44, 3.98, 12.76], [-10.91, 4.94, 13.58], [-13.28, 2.19, 13.58], [-9.95, 3.41, 13.97], [-14.24, 0.66, 13.97], [-12.55, 2.55, 15.31], [-11.63, 5.3, 15.31], [-14.24, 4.44, 16.66], [-9.95, 1.68, 16.66], [-13.28, 2.91, 17.04], [-10.91, 0.15, 17.04], [-12.44, 1.12, 17.86], [-11.75, 3.88, 17.86], [-14.16, 2.81, 19.01], [-10.02, 0.04, 18.97], [-13.29, 0.99, 19.7], [-10.87, 3.75, 19.78], [-12.38, 4.98, 20.2], [-11.79, 2.23, 20.19], [-10.21, 4.23, 21.57], [-14.0, 1.41, 21.48], [-11.78, 0.58, 23.56], [-12.37, 3.29, 22.94], [-10.83, 4.3, 23.35], [-13.33, 1.62, 23.19], [-9.96, 2.67, 24.01], [-14.32, 0.05, 23.79], [-2.61, 0.3, 38.29], [-3.7, 2.93, 37.46], [-4.73, 0.16, 37.37], [-1.57, 3.06, 35.39], [-2.63, 0.25, 34.98], [-3.67, 2.98, 34.45], [-4.24, 1.47, 32.75], [-1.64, 2.85, 32.23], [-2.68, 0.11, 31.71], [-3.21, 4.21, 29.94], [-4.27, 1.47, 29.6], [-1.61, 2.8, 29.07], [-2.17, 1.4, 27.36], [-14.16, 2.7, 26.75], [-4.22, 1.34, 26.42], [-6.24, 1.68, 38.29], [-7.32, 4.31, 37.46], [-8.36, 1.53, 37.37], [-5.2, 4.44, 35.39], [-6.25, 1.62, 34.98], [-7.3, 4.36, 34.45], [-7.86, 2.85, 32.75], [-5.27, 4.23, 32.23], [-6.31, 1.48, 31.71], [-7.03, 0.09, 29.9], [-7.93, 2.86, 29.5], [-5.34, 4.24, 29.07], [-5.76, 2.87, 27.24], [-3.69, 4.07, 25.34], [-7.76, 2.86, 26.02], [-9.86, 3.06, 38.29], [-10.95, 0.18, 37.46], [-11.99, 2.91, 37.37], [-8.82, 0.3, 35.39], [-9.88, 3.0, 34.98], [-10.93, 0.22, 34.45], [-11.49, 4.22, 32.75], [-8.9, 0.1, 32.23], [-9.93, 2.86, 31.71], [-10.47, 1.36, 29.97], [-11.49, 4.14, 29.48], [-9.06, 0.14, 28.59], [-9.54, 3.86, 27.2], [-6.83, 0.08, 26.86], [-11.61, 3.95, 26.08], [-13.49, 4.43, 38.29], [-0.07, 1.55, 37.46], [-1.11, 4.29, 37.37], [-12.45, 1.68, 35.39], [-13.51, 4.38, 34.98], [-0.04, 1.6, 34.45], [-0.61, 0.09, 32.75], [-12.53, 1.48, 32.23], [-13.56, 4.24, 31.71], [-14.01, 2.72, 29.95], [-0.56, 0.01, 29.58], [-12.5, 1.34, 28.82], [-13.11, 0.01, 26.96], [-10.5, 1.16, 25.75], [-0.92, 5.19, 26.58]], "relaxed_positions_A": [[-9.54, 5.14, 6.51], [-4.99, 2.39, 6.51], [-8.6, 3.65, 7.32], [-5.92, 0.89, 7.32], [-7.41, 2.12, 7.32], [-7.12, 4.88, 7.32], [-5.33, 0.99, 9.11], [-9.18, 3.74, 9.11], [-6.98, 2.86, 10.45], [-7.54, 0.11, 10.45], [-6.03, 1.34, 10.85], [-8.48, 4.09, 10.85], [-5.19, 5.05, 11.66], [-9.33, 2.29, 11.66], [-6.91, 1.22, 12.76], [-7.6, 3.98, 12.76], [-6.07, 4.94, 13.58], [-8.44, 2.19, 13.58], [-5.11, 3.41, 13.97], [-9.4, 0.66, 13.97], [-7.72, 2.55, 15.31], [-6.8, 5.3, 15.31], [-9.4, 4.44, 16.66], [-5.11, 1.68, 16.66], [-8.44, 2.91, 17.04], [-6.07, 0.15, 17.04], [-7.6, 1.12, 17.86], [-6.91, 3.88, 17.86], [-9.31, 2.83, 18.97], [-5.2, 0.07, 18.97], [-8.48, 1.01, 19.73], [-6.05, 3.75, 19.69], [-7.55, 4.99, 20.17], [-6.97, 2.23, 20.19], [-5.22, 4.16, 21.38], [-9.32, 1.41, 21.42], [-7.05, 0.48, 22.8], [-7.65, 3.24, 22.9], [-6.12, 4.29, 23.0], [-8.55, 1.55, 23.1], [-5.08, 2.87, 23.82], [-9.38, 0.07, 24.07], [-4.7, 5.14, 6.51], [-0.15, 2.39, 6.51], [-3.76, 3.65, 7.32], [-1.08, 0.89, 7.32], [-2.57, 2.12, 7.32], [-2.28, 4.88, 7.32], [-0.5, 0.99, 9.11], [-4.35, 3.74, 9.11], [-2.14, 2.86, 10.45], [-2.7, 0.11, 10.45], [-1.19, 1.34, 10.85], [-3.64, 4.09, 10.85], [-0.35, 5.05, 11.66], [-4.49, 2.29, 11.66], [-2.07, 1.22, 12.76], [-2.77, 3.98, 12.76], [-1.23, 4.94, 13.58], [-3.61, 2.19, 13.58], [-0.27, 3.41, 13.97], [-4.56, 0.66, 13.97], [-2.88, 2.55, 15.31], [-1.96, 5.3, 15.31], [-4.56, 4.44, 16.66], [-0.27, 1.68, 16.66], [-3.61, 2.91, 17.04], [-1.23, 0.15, 17.04], [-2.77, 1.12, 17.86], [-2.07, 3.88, 17.86], [-4.49, 2.79, 18.97], [-0.35, 0.04, 19.0], [-3.67, 1.02, 19.86], [-1.21, 3.78, 19.8], [-2.69, 5.0, 20.17], [-2.16, 2.24, 20.15], [-0.7, 3.98, 21.68], [-4.2, 1.28, 21.69], [-2.58, 5.31, 23.61], [-2.45, 2.69, 23.81], [-1.0, 4.18, 23.52], [-3.79, 1.37, 23.59], [-14.42, 2.74, 24.39], [-5.11, 5.41, 24.24], [-14.38, 5.14, 6.51], [-9.82, 2.39, 6.51], [-13.44, 3.65, 7.32], [-10.76, 0.89, 7.32], [-12.24, 2.12, 7.32], [-11.96, 4.88, 7.32], [-10.17, 0.99, 9.11], [-14.02, 3.74, 9.11], [-11.81, 2.86, 10.45], [-12.37, 0.11, 10.45], [-10.87, 1.34, 10.85], [-13.32, 4.09, 10.85], [-10.02, 5.05, 11.66], [-14.17, 2.29, 11.66], [-11.75, 1.22, 12.76], [-12.44, 3.98, 12.76], [-10.91, 4.94, 13.58], [-13.28, 2.19, 13.58], [-9.95, 3.41, 13.97], [-14.24, 0.66, 13.97], [-12.55, 2.55, 15.31], [-11.63, 5.3, 15.31], [-14.24, 4.44, 16.66], [-9.95, 1.68, 16.66], [-13.28, 2.91, 17.04], [-10.91, 0.15, 17.04], [-12.44, 1.12, 17.86], [-11.75, 3.88, 17.86], [-14.17, 2.82, 18.99], [-10.03, 0.06, 18.96], [-13.31, 1.03, 19.74], [-10.85, 3.79, 19.82], [-12.37, 5.01, 20.18], [-11.8, 2.25, 20.18], [-10.19, 4.23, 21.57], [-14.0, 1.38, 21.5], [-11.79, 0.57, 23.56], [-12.38, 3.31, 22.89], [-10.84, 4.28, 23.39], [-13.31, 1.62, 23.22], [-9.99, 2.66, 23.99], [-14.36, 0.08, 23.79], [-2.55, 0.36, 38.31], [-3.64, 2.99, 37.47], [-4.68, 0.22, 37.38], [-1.51, 3.12, 35.41], [-2.57, 0.31, 34.99], [-3.61, 3.04, 34.47], [-4.18, 1.53, 32.77], [-1.58, 2.91, 32.25], [-2.62, 0.17, 31.73], [-3.17, 4.25, 29.95], [-4.23, 1.49, 29.59], [-1.55, 2.87, 29.01], [-2.13, 1.44, 27.3], [-14.13, 2.69, 26.73], [-4.19, 1.28, 26.41], [-6.18, 1.74, 38.31], [-7.26, 4.37, 37.47], [-8.3, 1.59, 37.38], [-5.14, 4.5, 35.41], [-6.2, 1.68, 34.99], [-7.24, 4.42, 34.47], [-7.8, 2.91, 32.77], [-5.21, 4.29, 32.25], [-6.25, 1.54, 31.73], [-6.91, 0.08, 29.95], [-7.86, 2.87, 29.47], [-5.27, 4.27, 28.99], [-5.75, 2.84, 27.19], [-3.66, 4.03, 25.38], [-7.78, 2.78, 26.03], [-9.8, 3.12, 38.31], [-10.89, 0.24, 37.47], [-11.93, 2.97, 37.38], [-8.77, 0.36, 35.41], [-9.82, 3.06, 34.99], [-10.87, 0.28, 34.47], [-11.43, 4.29, 32.77], [-8.84, 0.16, 32.25], [-9.88, 2.92, 31.73], [-10.43, 1.43, 29.94], [-11.45, 4.19, 29.49], [-8.95, 0.13, 28.69], [-9.48, 3.98, 27.13], [-6.81, 0.04, 26.84], [-11.59, 3.96, 26.1], [-13.43, 4.5, 38.31], [-0.01, 1.61, 37.47], [-1.05, 4.35, 37.38], [-12.39, 1.74, 35.41], [-13.45, 4.44, 34.99], [0.02, 1.66, 34.47], [-0.55, 0.15, 32.77], [-12.47, 1.54, 32.25], [-13.5, 4.3, 31.73], [-13.96, 2.76, 29.96], [-0.52, 0.06, 29.55], [-12.44, 1.39, 28.75], [-13.1, 0.02, 26.92], [-10.51, 1.17, 25.77], [-0.9, 5.21, 26.54]], "largest_force_eV_per_A": 0.067}, "notes_on_the_results": {"warnings": ["The Fermi level has reached r²SCAN's own conduction band, whose carriers hold it back, so the barriers are less sure. The edges are read just behind the relaxed atoms.", "The joined cell has rearranged, moving an atom of Y in YSi₂ by 1.4 Å, and another search could end elsewhere."]}, "run_times": ["structure search with the learned potential PET-MAD and D3 (186 atoms): 380 s on 16 vCPUs (AMD EPYC).", "r²SCAN+rVV10 potentials and edges of a bulk crystal in our DFT code (14 atoms): 9 s on 16 vCPUs (Intel Xeon).", "HSE06 band edges of a bulk crystal in our DFT code (14 atoms): 10 s on 16 vCPUs (AMD EPYC).", "r²SCAN+rVV10 relaxation of a slab in our DFT code, 3 runs (60 to 186 atoms): 86 to 1,165 s each on 16 vCPUs (Intel Xeon).", "r²SCAN+rVV10 single point of a slab in our DFT code, 3 runs (60 to 186 atoms): 46 to 258 s each on 16 vCPUs (Intel Xeon)."]}